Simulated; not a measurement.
{"formula": "La2Pd6Si", "space_group": "R-3m", "property": "plasma frequency and Fermi velocity", "method": {"name": "r²SCAN", "program": "The DFT code and BoltzTraP2 26.3.1", "known_error": "In our tests on 28 metals, its plasma frequencies missed the measured ones by 13% in the median and were mostly too high, most of all in the magnets Fe and FeSn, at 1.7 and 2.6 times the measured."}, "notes": ["BoltzTraP2 interpolated the bands from 366 irreducible k-points. The sums over the Fermi surface are at 300 K, without spin–orbit coupling. The plasma frequency is Drude's, unscreened. All electrons are taken to have one mean free path λ, which isn't calculated. Correlations that make electrons heavier are left out."], "caution": "The crystal's structure or ground state is in some doubt; see the notes after the results.", "values": {"plasma_frequency_eV": 3.84, "rms_fermi_velocity_1e5_m_per_s": 5.34, "resistivity_times_mean_free_path_1e-16_ohm_m2": 19.4, "lowest_plasma_frequency_eV": 3.25, "highest_plasma_frequency_eV": 4.81, "resistivity_times_mean_free_path_along_best_axis_1e-16_ohm_m2": 13.1, "resistivity_times_mean_free_path_along_worst_axis_1e-16_ohm_m2": 25.4}, "structure": {"cell": {"a": 5.809, "c": 17.262}, "sites": [["La", "6c", 0, 0, 0.2656], ["Pd", "18h", 0.1633, 0.8367, 0.5664], ["Si", "3a", 0, 0, 0]], "relaxed_in": "r²SCAN", "starting_structure": "a guess, made by putting other elements into another crystal's structure, and relaxing or resizing it with learned potentials"}, "ground_state": {"method": "r²SCAN", "program": "dft", "energy_above_hull_meV_per_atom": 0, "magnetic_order": "none"}, "notes_on_the_results": {"notes": ["The plasma frequency is 3.25 eV in the ab plane and 4.81 along c, with a root mean square of 3.84. On their own k-mesh, these sums have 0.37 states per eV and atom at the Fermi level.", "The resistivity times λ is 25.4 × 10⁻¹⁶ Ω m² in the ab plane and 13.1 along c, with a harmonic mean of 19.4.", "The remaining notes are on the crystal's structure and ground state.", "Learned potentials relaxed some other structures of this formula and put them higher, and DFT didn't calculate them, so one may still be lower."]}, "run_times": {"this_property": ["r²SCAN single point with band energies (9 atoms, 320 k-points, bands at 55 k-points): 16 s on 4 vCPUs (AMD EPYC).", "r²SCAN single point with band energies, 4 runs (9 atoms, 320 k-points): from 13 s (bands at 165 k-points) to 20 s (bands at 320 k-points) on 16 vCPUs (AMD EPYC), summing to 63 s.", "BoltzTraP2, band interpolation and Boltzmann transport, 3 runs (9 atoms, 4 bands): from 3 s (55 irreducible k-points) to 4 s (366 irreducible k-points) on 4 vCPUs (AMD EPYC), summing to 11 s.", "Together these used 19 vCPU-minutes."]}}